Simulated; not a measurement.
{"formula": "Mg2NbRh4In", "space_group": "P4/mmm", "property": "Bader charges", "method": {"name": "r²SCAN, with Bader's analysis of the density", "program": "our DFT code", "known_error": "In our tests on over 100 crystals, our DFT code's and VASP's mean charges of an element differed by 0.01 e in the median, and by about 0.3 e at most, in perchlorates, where our DFT code's match a calculation with all the electrons."}, "notes": ["A Bader charge is not an oxidation state: in a salt it's usually smaller, and in an alloy it also counts how the atoms share the space.", "Our own script averages the atoms' charges, and gives any maximum of the density on a bond between two like atoms of a non-metal or metalloid to those atoms.", "Electrons between the atoms, as in an electride, count as an atom's unless the density has a maximum there."], "values": {"mean_charges_e": {"Mg": 1.6, "Nb": 1.34, "Rh": -1.24, "In": 0.44}, "mean_basin_volumes_Å3": {"Mg": 5.1, "Nb": 13.2, "Rh": 20.9, "In": 16.2}}, "structure": {"cell": {"a": 4.378, "c": 6.426}, "sites": [["Mg", "1a", 0, 0, 0], ["Mg", "1d", 0.5, 0.5, 0.5], ["Nb", "1b", 0, 0, 0.5], ["Rh", "4i", 0, 0.5, 0.2593], ["In", "1c", 0.5, 0.5, 0]], "relaxed_in": "r²SCAN", "starting_structure": "a guess, made by putting other elements into another crystal's structure, and relaxing or resizing it with learned potentials"}, "ground_state": {"method": "r²SCAN", "program": "our DFT code", "energy_above_hull_meV_per_atom": 0, "magnetic_order": "none"}, "run_times": {"this_property": ["Our DFT code, r²SCAN single point with Bader charges (8 atoms, 720 k-points): 20 s on 4 vCPUs (AMD EPYC)."]}}